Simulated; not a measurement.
{"material": "P-3m1 SrZn₂As₂(0001) on P6₃/mmc MnTe(0001)", "family": "junctions of semiconductors and insulators", "design": {"substrate": "MnTe", "film": "SrZn2As2", "fit": 1}, "method": "One abrupt interface between two stoichiometric slabs in vacuum, at 0 K, with the film strained to the substrate. Indices are on the axes of each space group's standard setting. Each crystal was relaxed beforehand in r²SCAN+rVV10 in VASP. The learned potential PET-MAD ranked its faces and endings, and with D3 chose the arrangement, and but for magnetic metals and some other magnets set the film's thinning and inner displacements and each slab's far face, which DFT holds as they are. r²SCAN+rVV10 in our DFT code (PAW, 480 eV, dipole correction) relaxed up to 6 Å on each side of the interface, and the same atoms of each slab alone, for up to three pairs of endings. The values are those of the pair with the highest work of separation less the cost of its two cuts, which is the potential's less what the bare slabs gain in DFT. Band edges are those of the unstrained bulk crystals in HSE06, plus any spin–orbit shift from r²SCAN in VASP, lined up by the atoms' potentials in each slab's middle, and followed to the interface along any field there.", "check_against_measurements": {"summary": "The valence offsets were compared with published measurements on 103 pairs, whatever face was measured, and the conduction offsets on 40, many of them derived from measured gaps. They were 0.91 and 0.93 eV off (root mean square). Half of the valence offsets were within 0.38 eV, but 19 missed by over 1 eV, and the worst by 3.9 eV. Sorted afterwards, those with a face that is said to be made neutral by a partly filled plane, or with a warning of a field, did no better than predicting no change, and those with a gap of over 6 eV were about 1.2 eV off. The work and the dipole are unchecked. About a fifth of the library was added after this comparison: most of its magnets, ordered alloys and semimetals, every crystal of over 24 atoms, and those with Pr, Nd or a noble gas.", "properties": {"valence offset": {"bar": "missed, with a mean error in a change of 0.92 eV, against a bar of 0.35 and 1.76 for predicting no change", "least_change_taken_as_resolved": "0.95 eV"}, "conduction offset": {"bar": "missed, with a mean error in a change of 0.70 eV, against a bar of 0.35 and 1.42 for predicting no change", "least_change_taken_as_resolved": "0.95 eV"}}}, "warnings": ["HSE06 can miss a magnet's gap by over 1 eV. It makes those of iron(III)'s and chromium(III)'s oxides too wide, and those of manganese(II)'s compounds too narrow.", "Nothing tests how far the two crystals would react in time, or whether this interface could be grown. Other faces, endings or oxygen contents can give very different values."], "caution": "Some of these results are doubtful; see the notes after them.", "substrate": {"formula": "MnTe", "space_group": "P6_3/mmc", "lattice_lengths_A": [4.113, 4.113, 6.571], "face": "(0001)", "cells_in_the_ending": 2, "outer_planes_before_relaxing": "Te, Mn₂ at 1.6 Å", "on_the_relaxed_bare_face": "each element's outermost atom lies at a depth of 0.0 Å for Te and 1.5 Å for Mn", "space_group_note": "The group is that without the spins. The cell was relaxed in a magnetic order of lower symmetry.", "hse06_gap_eV": 1.07, "r2scan_rvv10_gap_without_spin_orbit_coupling_eV": 0.75, "spin_orbit_coupling_included": true, "bare_ionisation_energy_eV": 5.46, "bare_electron_affinity_eV": 4.4}, "film": {"formula": "SrZn2As2", "space_group": "P-3m1", "lattice_lengths_A": [4.202, 4.202, 7.247], "face": "(0001)", "cells_in_the_ending": 1, "outer_planes_before_relaxing": "Zn, As at 0.7 Å, Sr at 2.7 Å", "on_the_relaxed_bare_face": "each element's outermost atom lies at a depth of 0.0 Å for Zn, 0.4 Å for As and 2.5 Å for Sr", "note": "The lattice lengths are the unstrained crystal's, and the bare levels the strained film's.", "hse06_gap_eV": 1.09, "r2scan_rvv10_gap_without_spin_orbit_coupling_eV": 0.73, "spin_orbit_coupling_included": true, "bare_ionisation_energy_eV": 4.66, "bare_electron_affinity_eV": 3.58}, "fit": "2 cells of SrZn₂As₂(0001) on 2 of MnTe(0001), with [11-20] along [2-1-10], in 29.3 Å² and 68 atoms; the film is strained by −2.1% and −2.1% in the plane and +1.4% along its normal", "values": {"valence_offset_eV": 0.72, "conduction_offset_eV": 0.75, "work_of_separation_J_per_m2": 0.34, "shortest_distance_across_A": 2.9, "interface_dipole_eV": -0.08, "alignment": "staggered (type II), with the lower conduction edge in MnTe and the higher valence edge in SrZn₂As₂"}, "standard_errors": {"valence_offset_eV": 0.2, "conduction_offset_eV": 0.2, "interface_dipole_eV": 0.2}, "definitions": {"valence_offset_eV": "The film's valence edge less the substrate's.", "conduction_offset_eV": "The film's conduction edge less the substrate's.", "work_of_separation_J_per_m2": "The energy to part the interface into two relaxed slabs, with the film still strained.", "shortest_distance_across_A": "The shortest distance between an atom of the substrate and one of the film.", "interface_dipole_eV": "How far joining raises the film's levels against the substrate's, from where a common vacuum level puts them.", "standard_errors": "Rough allowances for tied endings, a field in a slab, charge in r²SCAN's bands or a semimetal's gap on the k-mesh. They aren't statistical, and leave out the method's own error."}, "search": ["the learned potential PET-MAD, with D3's dispersion, relaxed 32 placings, and has a work of separation of 0.42 J/m² for this one", "MnTe(0001) is made neutral by a partly filled outer plane, and ends, before relaxing and in 2 cells of its face, in Te, Mn₂ at 1.6 Å", "SrZn₂As₂ ends, before relaxing and in one cell of its face, in Zn, As at 0.7 Å, Sr at 2.7 Å", "the potential has no spin, and was given Mg in place of Mn"], "other_endings": [], "bonding": "shortest distance across 2.90 Å (Zn–Te, the film's atom first); contacts within 1.17 times their covalent radii and 0.7 Å of both atoms' shortest: Zn–Te 3.4 per nm² at 2.90 Å", "magnetism": ["bulk MnTe is antiferromagnetic, with 4.3 µB on Mn, which came lowest from 6 collinear starts in VASP's r²SCAN before it was relaxed, by 33 meV for each magnetic atom; longer and non-collinear orders weren't tried, and the real crystal's may differ", "in our DFT code's spheres, which differ from VASP's, its magnetic atoms nearest the interface have 4.3 to 4.4 µB on Mn, against 4.3 to 4.4 µB on Mn at the bare face; inside the slab they have 4.4 µB on Mn", "MnTe's cells are counted as magnetic ones, and its slab's moments needn't cancel", "MnTe's spin–orbit shifts are for one arbitrary direction of its spins", "with spins started as in the bulk, the joined cell has 10.0 µB, and its parts 10.0"], "moments_of_the_structures_atoms_bohr_magnetons": [0.01, 4.37, 4.46, -0.02, 0.03, -4.35, -4.42, 0.01, 0.0, 4.36, 4.36, -0.0, 0.0, -4.35, -4.35, 0.0, 0.0, 4.36, 4.35, 0.0, -0.0, -4.38, -4.31, -0.01, 0.03, 4.42, 4.32, 0.01, -0.0, -0.0, -0.0, -0.0, -0.0, -0.0, -0.0, 0.0, -0.0, 0.0, 0.0, -0.0, 0.0, 0.0, 0.0, 0.0, 0.0, 0.0, 0.0, 0.0, -0.0, -0.0, -0.0, -0.0, -0.0, -0.0, -0.0, 0.0, -0.0, 0.0, -0.0, -0.0, 0.0, -0.0, 0.0, 0.0, 0.0, 0.0, 0.0, 0.0], "structure": {"cell_A": [[-2.056, 3.562, 0.0], [-6.169, -3.562, 0.0], [0.0, 0.0, 67.2]], "symbols": "Te Mn Mn Te Te Mn Mn Te Te Mn Mn Te Te Mn Mn Te Te Mn Mn Te Te Mn Mn Te Te Mn Mn Te Zn As Sr As Zn Zn As Sr As Zn Zn As Sr As Zn Zn As Sr As Zn Zn As Sr As Zn Zn As Sr As Zn Zn As Sr As Zn Zn As Sr As Zn", "substrate_atoms": 28, "positions_from_the_learned_potential_A": [[-4.4, -2.54, 6.79], [-5.95, -3.43, 8.78], [-4.53, -0.23, 8.33], [-2.03, -1.17, 9.99], [-6.17, -1.19, 10.51], [-0.09, -0.05, 12.06], [-4.02, 0.06, 11.93], [-2.06, 1.19, 13.73], [-4.11, -2.37, 13.73], [0.0, 0.0, 15.38], [-4.11, 0.0, 15.38], [-4.11, 2.37, 17.02], [-6.17, -1.19, 17.02], [0.0, 0.0, 18.66], [-4.11, 0.0, 18.66], [-2.06, 1.19, 20.3], [-4.11, -2.37, 20.3], [0.0, 0.0, 21.95], [-4.11, 0.0, 21.95], [-4.11, 2.37, 23.59], [-6.17, -1.19, 23.59], [-0.07, -0.03, 25.33], [-4.05, 0.04, 25.23], [-2.06, 1.18, 27.33], [-4.11, -2.37, 26.85], [-5.85, -3.37, 28.92], [-4.27, -0.09, 28.51], [-5.91, -1.03, 30.45], [-1.72, 1.41, 60.41], [-1.72, -0.96, 60.04], [-5.83, -3.34, 57.91], [-1.72, 1.41, 55.91], [-1.72, -0.97, 55.17], [-1.72, 1.41, 53.3], [-1.72, -0.96, 52.56], [-5.83, -3.34, 50.56], [-1.72, 1.41, 48.57], [-1.72, -0.97, 47.82], [-1.72, 1.41, 45.96], [-1.72, -0.96, 45.21], [-5.83, -3.34, 43.22], [-1.72, 1.41, 41.22], [-1.72, -0.97, 40.47], [-1.72, 1.41, 38.61], [-1.71, -0.96, 37.89], [-5.82, -3.33, 35.82], [-1.72, 1.41, 33.79], [-1.73, -0.97, 33.38], [-3.77, -2.15, 60.41], [-5.83, -0.96, 60.04], [-3.78, 0.22, 57.91], [-3.78, -2.15, 55.91], [-5.83, -0.97, 55.17], [-3.77, -2.15, 53.3], [-5.83, -0.96, 52.56], [-3.77, 0.22, 50.56], [-3.78, -2.15, 48.57], [-5.83, -0.97, 47.82], [-3.77, -2.15, 45.96], [-5.83, -0.96, 45.21], [-3.77, 0.22, 43.22], [-3.78, -2.15, 41.22], [-5.83, -0.97, 40.47], [-3.77, -2.15, 38.61], [-5.84, -0.96, 37.89], [-3.79, 0.22, 35.86], [-3.77, -2.15, 33.85], [-5.81, -0.95, 33.19]], "relaxed_positions_A": [[-4.4, -2.54, 6.79], [-5.95, -3.43, 8.78], [-4.53, -0.23, 8.33], [-2.03, -1.17, 9.99], [-6.17, -1.19, 10.51], [-0.09, -0.05, 12.06], [-4.02, 0.06, 11.93], [-2.06, 1.19, 13.73], [-4.11, -2.37, 13.73], [0.0, 0.0, 15.38], [-4.11, 0.0, 15.38], [-4.11, 2.37, 17.02], [-6.17, -1.19, 17.02], [0.0, 0.0, 18.66], [-4.11, 0.0, 18.66], [-2.06, 1.19, 20.3], [-4.11, -2.37, 20.3], [0.0, 0.0, 21.95], [-4.11, 0.0, 21.95], [-4.11, 2.37, 23.59], [-6.17, -1.19, 23.59], [-0.08, -0.05, 25.34], [-4.04, 0.04, 25.22], [-2.07, 1.18, 27.22], [-4.1, -2.37, 26.76], [-5.82, -3.35, 28.81], [-4.27, -0.09, 28.38], [-5.9, -1.02, 30.29], [-1.72, 1.41, 60.38], [-1.72, -0.96, 60.0], [-5.84, -3.34, 57.87], [-1.72, 1.41, 55.88], [-1.72, -0.97, 55.13], [-1.72, 1.41, 53.26], [-1.72, -0.96, 52.52], [-5.83, -3.34, 50.53], [-1.72, 1.41, 48.53], [-1.72, -0.97, 47.78], [-1.72, 1.41, 45.92], [-1.72, -0.96, 45.18], [-5.83, -3.34, 43.18], [-1.72, 1.41, 41.18], [-1.72, -0.97, 40.44], [-1.72, 1.41, 38.57], [-1.71, -0.96, 37.85], [-5.82, -3.33, 35.81], [-1.72, 1.41, 33.71], [-1.73, -0.97, 33.36], [-3.78, -2.15, 60.38], [-5.83, -0.96, 60.0], [-3.78, 0.22, 57.87], [-3.78, -2.15, 55.88], [-5.84, -0.97, 55.13], [-3.78, -2.15, 53.26], [-5.83, -0.96, 52.52], [-3.78, 0.22, 50.53], [-3.78, -2.15, 48.53], [-5.84, -0.97, 47.78], [-3.78, -2.15, 45.92], [-5.83, -0.96, 45.18], [-3.78, 0.22, 43.18], [-3.78, -2.15, 41.18], [-5.84, -0.97, 40.44], [-3.78, -2.15, 38.57], [-5.83, -0.96, 37.84], [-3.78, 0.22, 35.84], [-3.78, -2.15, 33.77], [-5.81, -0.95, 33.19]], "largest_force_eV_per_A": 0.062}, "notes_on_the_results": {"warnings": ["MnTe's bare levels, and so the dipole, are those of its partly filled plane, and may be far from a real surface's. So may the line-up, where the crystals hardly bond.", "In r²SCAN's narrower gaps the two crystals' bands overlap, so charge that passes between them may make the offsets too small."]}, "run_times": ["structure search with the learned potential PET-MAD and D3 (68 atoms): 87 s on 16 vCPUs (AMD EPYC).", "r²SCAN+rVV10 potentials and edges of a bulk crystal in our DFT code, 2 runs (4 to 5 atoms): 5 to 6 s each on 16 vCPUs (AMD EPYC).", "HSE06 band edges of a bulk crystal in our DFT code, 2 runs (4 to 5 atoms): 7 to 14 s each on 16 vCPUs (AMD EPYC).", "r²SCAN+rVV10 relaxation of a slab in our DFT code, 3 runs (28 to 68 atoms): 17 to 550 s each on 16 vCPUs (Intel Xeon).", "r²SCAN+rVV10 single point of a slab in our DFT code, 3 runs (28 to 68 atoms): 29 to 231 s each on 16 vCPUs (AMD EPYC)."]}